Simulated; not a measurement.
{"formula": "Fr2PoBr4Cl2", "space_group": "I4/mmm", "property": "band gap", "method": {"name": "HSE06, without phonons or spin–orbit coupling, but for the values that name the coupling", "program": "dft", "known_error": "We have no test against measurement on compounds of Po or At, and in our tests on 56 of Tl, Pb or Bi, HSE06 without spin–orbit coupling missed the measured gap by 0.5 eV on average, and was usually too wide."}, "notes": ["The change that spin–orbit coupling makes to the gap is from HSE06 made self-consistent with it.", "In our tests on 16 gaps under 4 eV, HSE06 with the coupling was 0.2 eV narrower than measured on average, and it can be 1 eV narrower in an ionic crystal.", "Coordinates of k are in the reciprocal axes of the conventional cell.", "The remaining notes are on the crystal's structure and ground state.", "Nearly all the compounds of Fr and Po from which the hull is built are copies of like elements' compounds, so a missing competing phase is likelier than usual."], "values": {"band_gap_eV": 3.33, "gap_type": "indirect", "valence_top_at": "zone-boundary point k = (0.5, 0.5, 0.5)", "conduction_bottom_at": "zone-boundary point k = (0.5, 0, 0.5)", "least_direct_gap_eV": 3.68, "least_direct_gap_at": "zone-boundary point k = (0.5, 0, 0.5)", "band_gap_with_spin_orbit_eV": 2.44, "least_direct_gap_with_spin_orbit_eV": 2.79}, "structure": {"cell": {"a": 7.696, "c": 10.942}, "sites": [["Fr", "4d", 0, 0.5, 0.25], ["Po", "2a", 0, 0, 0], ["Br", "8h", 0.2543, 0.2543, 0], ["Cl", "4e", 0, 0, 0.2393]], "relaxed_in": "r²SCAN+rVV10", "starting_structure": "a guess, made by putting other elements into another crystal's structure, with its cell estimated from like compounds, by learned potentials and a fit to DFT's volumes"}, "ground_state": {"method": "r²SCAN+rVV10", "program": "dft", "energy_above_hull_meV_per_atom": 4, "band_gap_eV": 2.89, "band_gap_with_spin_orbit_eV": 2.06, "magnetic_order": "none"}, "run_times": {"this_property": ["HSE06 single point with band energies, 2 runs (9 atoms): 10 s (16 k-points, bands at 2 k-points) and 17 s (3×3×3 k-mesh, bands at 5 k-points) on 16 vCPUs.", "HSE06+SOC single point with band energies (9 atoms, 16 k-points, bands at 2 k-points): 4.6 min on 32 vCPUs (Intel Xeon).", "Together these used 2.6 vCPU-hours."]}}